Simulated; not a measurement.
{"material": "R-3m KNdTe₂(10-14) on 4H SiC(10-10)", "family": "junctions of semiconductors and insulators", "design": {"substrate": "SiC 4H", "film": "KNdTe2", "fit": 1}, "method": "One abrupt interface between two stoichiometric slabs in vacuum, at 0 K, with the film strained to the substrate. Indices are on the axes of each space group's standard setting. Each crystal was relaxed beforehand in r²SCAN+rVV10 in VASP. The learned potential PET-MAD ranked its faces and endings, and with D3 chose the arrangement, and but for magnetic metals and some other magnets set the film's thinning and inner displacements and each slab's far face, which DFT holds as they are. r²SCAN+rVV10 in our DFT code (PAW, 480 eV, dipole correction) relaxed up to 6 Å on each side of the interface, and the same atoms of each slab alone, for up to three pairs of endings. The values are those of the pair with the highest work of separation less the cost of its two cuts, which is the potential's less what the bare slabs gain in DFT. Band edges are those of the unstrained bulk crystals in HSE06, plus any spin–orbit shift from r²SCAN in VASP, lined up by the atoms' potentials in each slab's middle, and followed to the interface along any field there.", "check_against_measurements": {"summary": "The valence offsets were compared with published measurements on 103 pairs, whatever face was measured, and the conduction offsets on 40, many of them derived from measured gaps. They were 0.91 and 0.93 eV off (root mean square). Half of the valence offsets were within 0.38 eV, but 19 missed by over 1 eV, and the worst by 3.9 eV. Sorted afterwards, those with a face that is said to be made neutral by a partly filled plane, or with a warning of a field, did no better than predicting no change, and those with a gap of over 6 eV were about 1.2 eV off. The work and the dipole are unchecked. About a fifth of the library was added after this comparison: most of its magnets, ordered alloys and semimetals, every crystal of over 24 atoms, and those with Pr, Nd or a noble gas.", "properties": {"valence offset": {"bar": "missed, with a mean error in a change of 0.92 eV, against a bar of 0.35 and 1.76 for predicting no change", "least_change_taken_as_resolved": "0.95 eV"}, "conduction offset": {"bar": "missed, with a mean error in a change of 0.70 eV, against a bar of 0.35 and 1.42 for predicting no change", "least_change_taken_as_resolved": "0.95 eV"}}}, "warnings": ["The 4f electrons of Nd are held in the core, as for a trivalent atom, by pslibrary's PAW files with an added f projector that was set by agreement with VASP.", "In real KNdTe₂, 4f levels can lie inside this gap, which may then be narrower, and neither code has them.", "Nothing tests how far the two crystals would react in time, or whether this interface could be grown. Other faces, endings or oxygen contents can give very different values."], "caution": "Some of these results are doubtful; see the notes after them.", "substrate": {"formula": "SiC", "space_group": "P6_3mc (4H)", "lattice_lengths_A": [3.074, 3.074, 10.063], "face": "(10-10)", "cells_in_the_ending": 1, "outer_planes_before_relaxing": "SiC, Si₂C₂ at 0.9 Å, SiC at 1.8 Å, SiC at 2.7 Å", "on_the_relaxed_bare_face": "each element's outermost atom lies at a depth of 0.0 Å for C and 0.1 Å for Si", "hse06_gap_eV": 3.14, "r2scan_rvv10_gap_without_spin_orbit_coupling_eV": 2.57, "spin_orbit_coupling_included": false, "bare_ionisation_energy_eV": 6.4, "bare_electron_affinity_eV": 3.26}, "film": {"formula": "KNdTe2", "space_group": "R-3m", "lattice_lengths_A": [4.596, 4.596, 24.346], "face": "(10-14)", "cells_in_the_ending": 1, "outer_planes_before_relaxing": "KNdTe₂, KNdTe₂ at 3.5 Å", "on_the_relaxed_bare_face": "each element's outermost atom lies at a depth of 0.0 Å for Te, 0.1 Å for K and 0.4 Å for Nd", "note": "The lattice lengths are the unstrained crystal's, and the bare levels the strained film's.", "hse06_gap_eV": 1.59, "r2scan_rvv10_gap_without_spin_orbit_coupling_eV": 1.52, "spin_orbit_coupling_included": true, "bare_ionisation_energy_eV": 4.74, "bare_electron_affinity_eV": 3.15}, "fit": "2 cells of KNdTe₂(10-14) on 3 of SiC(10-10), with [1-210] along [1-210], in 92.8 Å² and 224 atoms; the film is strained by +3.8% and +0.3% in the plane and −0.5% along its normal", "values": {"valence_offset_eV": 1.19, "conduction_offset_eV": -0.36, "work_of_separation_J_per_m2": 1.17, "shortest_distance_across_A": 2.57, "interface_dipole_eV": -0.47, "alignment": "straddling (type I), with the lower conduction edge in KNdTe₂ and the higher valence edge in KNdTe₂"}, "standard_errors": {}, "definitions": {"valence_offset_eV": "The film's valence edge less the substrate's.", "conduction_offset_eV": "The film's conduction edge less the substrate's.", "work_of_separation_J_per_m2": "The energy to part the interface into two relaxed slabs, with the film still strained.", "shortest_distance_across_A": "The shortest distance between an atom of the substrate and one of the film.", "interface_dipole_eV": "How far joining raises the film's levels against the substrate's, from where a common vacuum level puts them."}, "search": ["the learned potential PET-MAD, with D3's dispersion, relaxed 32 placings, and has a work of separation of 1.25 J/m² for this one", "SiC ends, before relaxing and in one cell of its face, in SiC, Si₂C₂ at 0.9 Å, SiC at 1.8 Å, SiC at 2.7 Å", "KNdTe₂ ends, before relaxing and in one cell of its face, in KNdTe₂, KNdTe₂ at 3.5 Å", "the potential has no spin, and was given La in place of Nd"], "other_endings": [], "bonding": "shortest distance across 2.57 Å (Te–Si, the film's atom first); contacts within 1.17 times their covalent radii and 0.7 Å of both atoms' shortest: Te–Si 2.2 per nm² at 2.57–2.58 Å, Nd–C 4.3 per nm² at 2.66–3.07 Å, Nd–Si 1.1 per nm² at 3.12 Å, K–C 1.1 per nm² at 3.22 Å, K–Si 3.2 per nm² at 3.26–3.43 Å", "structure": {"cell_A": [[9.222, 0.0, 0.0], [0.0, 10.063, 0.0], [0.0, 0.0, 53.76]], "symbols": "Si C Si Si C C Si C Si C Si Si C C Si C Si C Si Si C C Si C Si C Si Si C C Si C Si C Si Si C C Si C Si C Si Si C C Si C Si C Si Si C C Si C Si C Si Si C C Si C Si C Si Si C C Si C Si C Si Si C C Si C Si C Si Si C C Si C Si C Si Si C C Si C Si C Si Si C C Si C Si C Si Si C C Si C Si C Si Si C C Si C Si C Si Si C C Si C Si C Si Si C C Si C Si C Si Si C C Si C Si C Si Si C C Si C Si C Si Si C C Si C Si C Si Si C C Si C Te K Nd Te Te K Nd Te Te K Nd Te Te K Nd Te Te K Nd Te Te K Nd Te Te K Nd Te Te K Nd Te Te K Nd Te Te K Nd Te Te K Nd Te Te K Nd Te Te K Nd Te Te K Nd Te", "substrate_atoms": 168, "positions_from_the_learned_potential_A": [[1.54, 2.4, 6.71], [1.54, 0.69, 6.65], [3.07, 9.98, 7.26], [3.07, 5.07, 7.56], [3.07, 8.19, 7.5], [3.07, 3.26, 7.27], [1.54, 7.62, 8.23], [1.54, 5.69, 8.3], [0.0, 2.47, 9.21], [9.22, 0.63, 9.18], [1.54, 0.0, 10.05], [1.54, 5.05, 10.11], [1.54, 8.18, 10.08], [1.54, 3.17, 10.03], [3.07, 7.58, 10.94], [3.07, 5.66, 10.95], [1.54, 2.52, 11.84], [1.54, 0.62, 11.84], [3.07, 0.0, 12.73], [3.07, 5.03, 12.73], [3.07, 8.18, 12.73], [3.07, 3.15, 12.73], [1.54, 7.55, 13.62], [1.54, 5.66, 13.62], [0.0, 2.52, 14.5], [0.0, 0.62, 14.5], [1.54, 0.0, 15.39], [1.54, 5.03, 15.39], [1.54, 8.18, 15.39], [1.54, 3.15, 15.39], [3.07, 7.55, 16.28], [3.07, 5.66, 16.28], [1.54, 2.52, 17.16], [1.54, 0.62, 17.16], [3.07, 0.0, 18.05], [3.07, 5.03, 18.05], [3.07, 8.18, 18.05], [3.07, 3.15, 18.05], [1.54, 7.55, 18.94], [1.54, 5.66, 18.94], [9.22, 2.53, 19.84], [0.01, 0.63, 19.84], [1.54, 0.02, 20.74], [1.54, 5.02, 20.71], [1.54, 8.2, 20.7], [1.54, 3.14, 20.7], [3.08, 7.52, 21.52], [3.06, 5.65, 21.58], [1.54, 2.57, 22.51], [1.54, 0.65, 22.59], [9.19, 0.02, 23.39], [9.22, 5.0, 23.42], [0.02, 8.21, 23.33], [0.03, 3.16, 23.4], [1.54, 7.37, 23.89], [1.54, 5.66, 24.24], [4.61, 2.4, 6.71], [4.61, 0.69, 6.65], [6.15, 9.98, 7.26], [6.15, 5.07, 7.56], [6.15, 8.19, 7.5], [6.15, 3.26, 7.27], [4.61, 7.62, 8.23], [4.61, 5.69, 8.3], [3.07, 2.47, 9.21], [3.07, 0.63, 9.18], [4.61, 0.0, 10.05], [4.61, 5.05, 10.11], [4.61, 8.18, 10.08], [4.61, 3.17, 10.03], [6.15, 7.58, 10.94], [6.15, 5.66, 10.95], [4.61, 2.52, 11.84], [4.61, 0.62, 11.84], [6.15, 0.0, 12.73], [6.15, 5.03, 12.73], [6.15, 8.18, 12.73], [6.15, 3.15, 12.73], [4.61, 7.55, 13.62], [4.61, 5.66, 13.62], [3.07, 2.52, 14.5], [3.07, 0.62, 14.5], [4.61, 0.0, 15.39], [4.61, 5.03, 15.39], [4.61, 8.18, 15.39], [4.61, 3.15, 15.39], [6.15, 7.55, 16.28], [6.15, 5.66, 16.28], [4.61, 2.52, 17.16], [4.61, 0.62, 17.16], [6.15, 0.0, 18.05], [6.15, 5.03, 18.05], [6.15, 8.18, 18.05], [6.15, 3.15, 18.05], [4.61, 7.55, 18.94], [4.61, 5.66, 18.94], [3.08, 2.53, 19.84], [3.07, 0.63, 19.84], [4.61, 0.03, 20.71], [4.61, 5.03, 20.72], [4.62, 8.2, 20.72], [4.61, 3.15, 20.74], [6.15, 7.53, 21.56], [6.15, 5.65, 21.57], [4.59, 2.57, 22.58], [4.6, 0.66, 22.49], [3.1, 0.02, 23.39], [3.08, 5.0, 23.42], [3.06, 8.21, 23.33], [3.04, 3.16, 23.41], [4.61, 7.46, 23.95], [4.62, 5.75, 24.07], [7.68, 2.4, 6.71], [7.68, 0.69, 6.65], [9.22, 9.98, 7.26], [9.22, 5.07, 7.56], [9.22, 8.19, 7.5], [9.22, 3.26, 7.27], [7.68, 7.62, 8.23], [7.68, 5.69, 8.3], [6.15, 2.47, 9.21], [6.15, 0.63, 9.18], [7.68, 0.0, 10.05], [7.68, 5.05, 10.11], [7.68, 8.18, 10.08], [7.68, 3.17, 10.03], [9.22, 7.58, 10.94], [9.22, 5.66, 10.95], [7.68, 2.52, 11.84], [7.68, 0.62, 11.84], [9.22, 0.0, 12.73], [9.22, 5.03, 12.73], [9.22, 8.18, 12.73], [9.22, 3.15, 12.73], [7.68, 7.55, 13.62], [7.68, 5.66, 13.62], [6.15, 2.52, 14.5], [6.15, 0.62, 14.5], [7.68, 0.0, 15.39], [7.68, 5.03, 15.39], [7.68, 8.18, 15.39], [7.68, 3.15, 15.39], [9.22, 7.55, 16.28], [9.22, 5.66, 16.28], [7.68, 2.52, 17.16], [7.68, 0.62, 17.16], [9.22, 0.0, 18.05], [9.22, 5.03, 18.05], [9.22, 8.18, 18.05], [9.22, 3.15, 18.05], [7.68, 7.55, 18.94], [7.68, 5.66, 18.94], [6.15, 2.53, 19.85], [6.15, 0.63, 19.83], [7.68, 0.03, 20.71], [7.69, 5.02, 20.71], [7.68, 8.2, 20.72], [7.69, 3.14, 20.74], [0.0, 7.52, 21.52], [0.01, 5.65, 21.58], [7.7, 2.57, 22.58], [7.7, 0.66, 22.49], [6.15, 0.12, 23.37], [6.15, 5.0, 23.41], [6.15, 8.3, 23.42], [6.15, 3.14, 23.43], [7.69, 7.47, 23.96], [7.67, 5.75, 24.06], [8.39, 7.79, 47.11], [1.48, 0.5, 46.98], [1.48, 5.66, 46.75], [8.4, 3.36, 46.85], [1.47, 5.48, 43.63], [8.39, 8.24, 43.61], [8.4, 3.18, 43.62], [6.09, 0.92, 43.49], [8.39, 3.16, 40.38], [1.48, 5.87, 40.24], [1.48, 0.84, 40.24], [8.4, 8.58, 40.1], [1.48, 0.9, 37.07], [8.39, 3.61, 36.93], [8.4, 8.64, 36.92], [6.09, 6.32, 36.78], [8.39, 8.7, 33.75], [1.48, 1.35, 33.61], [1.48, 6.38, 33.61], [8.4, 4.06, 33.47], [1.48, 6.31, 30.44], [8.42, 9.15, 30.28], [8.41, 3.91, 30.22], [6.1, 1.71, 29.69], [8.37, 4.42, 27.15], [6.12, 6.96, 27.03], [6.11, 2.49, 25.99], [8.69, 0.25, 25.89], [3.78, 7.79, 47.11], [6.09, 0.5, 46.98], [6.09, 5.66, 46.75], [3.79, 3.36, 46.85], [6.08, 5.48, 43.63], [3.78, 8.24, 43.61], [3.78, 3.18, 43.62], [1.48, 0.92, 43.49], [3.78, 3.16, 40.38], [6.09, 5.87, 40.24], [6.09, 0.84, 40.24], [3.79, 8.58, 40.1], [6.09, 0.9, 37.07], [3.78, 3.61, 36.93], [3.79, 8.64, 36.92], [1.48, 6.32, 36.78], [3.78, 8.7, 33.75], [6.09, 1.35, 33.61], [6.09, 6.38, 33.61], [3.79, 4.06, 33.47], [6.1, 6.34, 30.42], [3.78, 9.15, 30.28], [3.8, 3.91, 30.22], [1.49, 1.75, 30.04], [3.85, 4.44, 27.16], [1.49, 6.92, 27.17], [1.51, 2.94, 25.63], [3.56, 0.25, 25.9]], "relaxed_positions_A": [[1.54, 2.4, 6.71], [1.54, 0.69, 6.65], [3.07, 9.98, 7.26], [3.07, 5.07, 7.56], [3.07, 8.19, 7.5], [3.07, 3.26, 7.27], [1.54, 7.62, 8.23], [1.54, 5.69, 8.3], [0.0, 2.47, 9.21], [9.22, 0.63, 9.18], [1.54, 0.0, 10.05], [1.54, 5.05, 10.11], [1.54, 8.18, 10.08], [1.54, 3.17, 10.03], [3.07, 7.58, 10.94], [3.07, 5.66, 10.95], [1.54, 2.52, 11.84], [1.54, 0.62, 11.84], [3.07, 0.0, 12.73], [3.07, 5.03, 12.73], [3.07, 8.18, 12.73], [3.07, 3.15, 12.73], [1.54, 7.55, 13.62], [1.54, 5.66, 13.62], [0.0, 2.52, 14.5], [0.0, 0.62, 14.5], [1.54, 0.0, 15.39], [1.54, 5.03, 15.39], [1.54, 8.18, 15.39], [1.54, 3.15, 15.39], [3.07, 7.55, 16.28], [3.07, 5.66, 16.28], [1.54, 2.52, 17.16], [1.54, 0.62, 17.16], [3.07, 0.0, 18.05], [3.07, 5.03, 18.05], [3.07, 8.18, 18.05], [3.07, 3.15, 18.05], [1.54, 7.55, 18.94], [1.54, 5.66, 18.94], [9.22, 2.53, 19.84], [0.01, 0.63, 19.84], [1.54, 0.01, 20.74], [1.54, 5.02, 20.71], [1.54, 8.19, 20.71], [1.54, 3.14, 20.7], [3.07, 7.51, 21.54], [3.07, 5.65, 21.59], [1.54, 2.59, 22.51], [1.54, 0.67, 22.57], [9.19, 0.03, 23.4], [9.22, 5.01, 23.43], [0.02, 8.23, 23.34], [0.04, 3.17, 23.41], [1.54, 7.39, 23.92], [1.54, 5.68, 24.23], [4.61, 2.4, 6.71], [4.61, 0.69, 6.65], [6.15, 9.98, 7.26], [6.15, 5.07, 7.56], [6.15, 8.19, 7.5], [6.15, 3.26, 7.27], [4.61, 7.62, 8.23], [4.61, 5.69, 8.3], [3.07, 2.47, 9.21], [3.07, 0.63, 9.18], [4.61, 0.0, 10.05], [4.61, 5.05, 10.11], [4.61, 8.18, 10.08], [4.61, 3.17, 10.03], [6.15, 7.58, 10.94], [6.15, 5.66, 10.95], [4.61, 2.52, 11.84], [4.61, 0.62, 11.84], [6.15, 0.0, 12.73], [6.15, 5.03, 12.73], [6.15, 8.18, 12.73], [6.15, 3.15, 12.73], [4.61, 7.55, 13.62], [4.61, 5.66, 13.62], [3.07, 2.52, 14.5], [3.07, 0.62, 14.5], [4.61, 0.0, 15.39], [4.61, 5.03, 15.39], [4.61, 8.18, 15.39], [4.61, 3.15, 15.39], [6.15, 7.55, 16.28], [6.15, 5.66, 16.28], [4.61, 2.52, 17.16], [4.61, 0.62, 17.16], [6.15, 0.0, 18.05], [6.15, 5.03, 18.05], [6.15, 8.18, 18.05], [6.15, 3.15, 18.05], [4.61, 7.55, 18.94], [4.61, 5.66, 18.94], [3.08, 2.54, 19.84], [3.07, 0.63, 19.84], [4.61, 0.02, 20.7], [4.61, 5.02, 20.72], [4.62, 8.19, 20.72], [4.61, 3.14, 20.75], [6.15, 7.52, 21.58], [6.15, 5.64, 21.6], [4.59, 2.59, 22.6], [4.6, 0.67, 22.49], [3.1, 0.03, 23.4], [3.08, 5.0, 23.44], [3.05, 8.22, 23.34], [3.03, 3.17, 23.42], [4.59, 7.49, 24.03], [4.62, 5.77, 24.09], [7.68, 2.4, 6.71], [7.68, 0.69, 6.65], [9.22, 9.98, 7.26], [9.22, 5.07, 7.56], [9.22, 8.19, 7.5], [9.22, 3.26, 7.27], [7.68, 7.62, 8.23], [7.68, 5.69, 8.3], [6.15, 2.47, 9.21], [6.15, 0.63, 9.18], [7.68, 0.0, 10.05], [7.68, 5.05, 10.11], [7.68, 8.18, 10.08], [7.68, 3.17, 10.03], [9.22, 7.58, 10.94], [9.22, 5.66, 10.95], [7.68, 2.52, 11.84], [7.68, 0.62, 11.84], [9.22, 0.0, 12.73], [9.22, 5.03, 12.73], [9.22, 8.18, 12.73], [9.22, 3.15, 12.73], [7.68, 7.55, 13.62], [7.68, 5.66, 13.62], [6.15, 2.52, 14.5], [6.15, 0.62, 14.5], [7.68, 0.0, 15.39], [7.68, 5.03, 15.39], [7.68, 8.18, 15.39], [7.68, 3.15, 15.39], [9.22, 7.55, 16.28], [9.22, 5.66, 16.28], [7.68, 2.52, 17.16], [7.68, 0.62, 17.16], [9.22, 0.0, 18.05], [9.22, 5.03, 18.05], [9.22, 8.18, 18.05], [9.22, 3.15, 18.05], [7.68, 7.55, 18.94], [7.68, 5.66, 18.94], [6.15, 2.54, 19.85], [6.15, 0.63, 19.83], [7.69, 0.02, 20.7], [7.69, 5.02, 20.72], [7.68, 8.19, 20.72], [7.68, 3.14, 20.75], [-0.0, 7.51, 21.54], [0.01, 5.65, 21.59], [7.7, 2.59, 22.6], [7.7, 0.67, 22.48], [6.15, 0.04, 23.21], [6.15, 5.0, 23.44], [6.15, 8.29, 23.44], [6.15, 3.13, 23.48], [7.71, 7.49, 24.04], [7.68, 5.77, 24.08], [8.41, 7.65, 46.99], [1.5, 0.36, 46.86], [1.5, 5.53, 46.63], [8.42, 3.22, 46.73], [1.49, 5.34, 43.51], [8.41, 8.1, 43.49], [8.41, 3.04, 43.5], [6.11, 0.78, 43.37], [8.41, 3.02, 40.26], [1.5, 5.73, 40.12], [1.5, 0.7, 40.12], [8.42, 8.44, 39.98], [1.49, 0.76, 36.94], [8.41, 3.47, 36.8], [8.41, 8.5, 36.8], [6.11, 6.18, 36.66], [8.41, 8.56, 33.63], [1.5, 1.21, 33.49], [1.5, 6.24, 33.49], [8.42, 3.92, 33.35], [1.5, 6.22, 30.37], [8.43, 9.11, 30.22], [8.44, 3.88, 30.17], [6.11, 1.72, 29.5], [8.42, 4.47, 27.11], [6.13, 6.98, 27.03], [6.11, 2.67, 26.11], [8.59, 0.32, 25.88], [3.8, 7.65, 46.99], [6.11, 0.36, 46.86], [6.11, 5.53, 46.63], [3.81, 3.22, 46.73], [6.1, 5.34, 43.51], [3.8, 8.1, 43.49], [3.8, 3.04, 43.5], [1.5, 0.78, 43.37], [3.8, 3.02, 40.26], [6.11, 5.73, 40.12], [6.11, 0.7, 40.12], [3.81, 8.44, 39.98], [6.1, 0.76, 36.94], [3.8, 3.47, 36.8], [3.8, 8.5, 36.8], [1.5, 6.18, 36.66], [3.8, 8.56, 33.63], [6.11, 1.21, 33.49], [6.11, 6.24, 33.49], [3.81, 3.92, 33.35], [6.12, 6.23, 30.35], [3.8, 9.1, 30.22], [3.79, 3.88, 30.18], [1.5, 1.73, 29.88], [3.81, 4.48, 27.12], [1.5, 7.01, 27.16], [1.52, 2.94, 25.61], [3.65, 0.31, 25.9]], "largest_force_eV_per_A": 0.102}, "notes_on_the_results": {"warnings": ["Alone, the slab of SiC has states deep in its gap, as a face that isn't fully reconstructed does. Its bare levels, the dipole and the work may therefore be far from a real surface's, and so may the line-up where the crystals hardly bond.", "The joined cell has rearranged, moving an atom of Nd in KNdTe₂ by 1.7 Å, and another search could end elsewhere."]}, "run_times": ["structure search with the learned potential PET-MAD and D3 (224 atoms): 586 s on 16 vCPUs (AMD EPYC).", "r²SCAN+rVV10 potentials and edges of a bulk crystal in our DFT code, 2 runs (4 to 8 atoms): 5 to 9 s each on 16 vCPUs (AMD EPYC).", "HSE06 band edges of a bulk crystal in our DFT code (8 atoms): 6 s on 16 vCPUs (AMD EPYC).", "HSE06 band edges of a bulk crystal in our DFT code (4 atoms): 37 s on 16 vCPUs (AMD EPYC).", "r²SCAN+rVV10 relaxation of a slab in our DFT code, 3 runs (56 to 224 atoms): 163 to 1,807 s each on 16 vCPUs (Intel Xeon).", "r²SCAN+rVV10 single point of a slab in our DFT code, 3 runs (56 to 224 atoms): 43 to 147 s each on 16 vCPUs (Intel Xeon)."]}